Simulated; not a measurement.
{"series": "Wet etching by HF₂⁻ with NH₄⁺, with 3 further water molecules: Si–NH₂, with NH₂ or NHSiH₃ on the centre", "what_changes": "the number of NHSiH₃ groups on the centre", "about": "These values are gathered from the members' own records, and the series may have further members that aren't given here. A pair of members is compared in the methods that have both. The methods disagree on it if two put it in opposite orders, each by more than any stated margin, and it's otherwise too close to tell if one is within that margin. Signs are counted likewise. A percentage is null where the mean size is within the margin. Agreement between methods doesn't show that they're right.", "quantities": [{"quantity": "the free-energy barrier at 25 °C, in kJ/mol, as the largest rise from the separate reactants, their complex or an intermediate", "methods_and_checks": ["Each cluster is a free molecule, whose name gives the bond that breaks after a dash, or as atoms 1 and 2 of its SMILES, and one step's rate isn't a film's etch rate. The functionals' values are def2-TZVPD single points by PySCF 2.15.1, in SMD water unless another continuum is named, on B3LYP-D4's structures, which a learned potential proposed, and with B3LYP-D4's vibrations. Any CCSD(T) is Psi4 1.11's DLPNO, with MP2's correction to the basis limit and ωB97M-V's solvation. The separate reactants are the cluster alone, and the etchant with its waters, each at 1 mol/L but for water, which is pure. Every method's barrier is along the path whose top is the lowest found by ωB97M-V, though it may start from a minimum beside that path, and every method's highest free energy is on that same path, which needn't be the lowest by the other methods. These calculations missed their check against measurements. ωB97M-V's barriers are 13 kJ/mol (17%) off on average for molecules in water, and order 49 of 53 clearly different pairs rightly, but its differences are about as far off as the measured ones are large. Against films' etch rates it's 27 kJ/mol (30%) off for Si, Ge and their compounds, and 44 (54%) too low for metals' oxides. It orders only 24 of 35 clear pairs of films rightly, and wrongly makes nitride faster than silica in dilute HF, and Ge slower than Si in H₂O₂.", "The etchant's parts start together, and the cost of bringing them together from a dilute bath is left out."], "members": [{"member": "Si(NH₂)₃–NH₂", "note": "Associative. Its zero leaves out the coming together of HF₂⁻ and NH₄⁺ from a dilute bath, whose free energy is +11 kJ/mol by ωB97M-V at 1 mol/L, from three waters round each.", "ωB97M-V": 26.2, "PBE0-D3(BJ)": 26.6, "r²SCAN-D4": 25.7, "LC-ωPBE-D3(BJ)": 27.4, "ωB97M-V in C-PCM": 45.3}, {"member": "Si(NHSiH₃)(NH₂)₂–NH₂", "note": "Associative. Its zero leaves out the coming together of HF₂⁻ and NH₄⁺ from a dilute bath, whose free energy is +11 kJ/mol by ωB97M-V at 1 mol/L, from three waters round each.", "ωB97M-V": 25.2, "PBE0-D3(BJ)": 30.5, "r²SCAN-D4": 29.6, "LC-ωPBE-D3(BJ)": 31.3, "ωB97M-V in C-PCM": 39.0}, {"member": "Si(NHSiH₃)₃–NH₂", "note": "Associative. Its zero leaves out the coming together of HF₂⁻ and NH₄⁺ from a dilute bath, whose free energy is +11 kJ/mol by ωB97M-V at 1 mol/L, from three waters round each.", "ωB97M-V": 31.2, "PBE0-D3(BJ)": 42.8, "r²SCAN-D4": 32.7}]}, {"quantity": "the path's highest free energy above the separate reactants at 25 °C, in kJ/mol", "methods_and_checks": ["Each cluster is a free molecule, whose name gives the bond that breaks after a dash, or as atoms 1 and 2 of its SMILES, and one step's rate isn't a film's etch rate. The functionals' values are def2-TZVPD single points by PySCF 2.15.1, in SMD water unless another continuum is named, on B3LYP-D4's structures, which a learned potential proposed, and with B3LYP-D4's vibrations. Any CCSD(T) is Psi4 1.11's DLPNO, with MP2's correction to the basis limit and ωB97M-V's solvation. The separate reactants are the cluster alone, and the etchant with its waters, each at 1 mol/L but for water, which is pure. Every method's barrier is along the path whose top is the lowest found by ωB97M-V, though it may start from a minimum beside that path, and every method's highest free energy is on that same path, which needn't be the lowest by the other methods. These calculations missed their check against measurements. ωB97M-V's barriers are 13 kJ/mol (17%) off on average for molecules in water, and order 49 of 53 clearly different pairs rightly, but its differences are about as far off as the measured ones are large. Against films' etch rates it's 27 kJ/mol (30%) off for Si, Ge and their compounds, and 44 (54%) too low for metals' oxides. It orders only 24 of 35 clear pairs of films rightly, and wrongly makes nitride faster than silica in dilute HF, and Ge slower than Si in H₂O₂.", "The etchant's parts start together, and the cost of bringing them together from a dilute bath is left out."], "members": [{"member": "Si(NH₂)₃–NH₂", "ωB97M-V": 26.2, "PBE0-D3(BJ)": 24.6, "r²SCAN-D4": 17.4, "LC-ωPBE-D3(BJ)": 22.4, "ωB97M-V in C-PCM": 45.3}, {"member": "Si(NHSiH₃)(NH₂)₂–NH₂", "ωB97M-V": 19.2, "PBE0-D3(BJ)": 23.6, "r²SCAN-D4": 13.1, "LC-ωPBE-D3(BJ)": 19.2, "ωB97M-V in C-PCM": 39.0}, {"member": "Si(NHSiH₃)₃–NH₂", "ωB97M-V": 31.2, "PBE0-D3(BJ)": 34.5, "r²SCAN-D4": 25.0}]}]}